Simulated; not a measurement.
{"series": "Local modes of an interstitial H paired with another defect, in cuprite Cu₂O", "what_changes": "the partner, with the pair's charge", "about": "These values are gathered from the members' own records, and the series may have further members that aren't given here. A pair of members is compared in the methods that have both. The methods disagree on it if two put it in opposite orders, each by more than any stated margin, and it's otherwise too close to tell if one is within that margin. Signs are counted likewise. A percentage is null where the mean size is within the margin. Agreement between methods doesn't show that they're right.", "quantities": [{"quantity": "the harmonic wavenumber of the highest local vibrational mode of the defect's light atoms and their neighbours, in cm⁻¹", "methods_and_checks": ["Plane-wave PAW DFT in VASP, by finite displacements, in cells of 64 to 224 sites. Each method relaxes the defect itself, on one fixed lattice. A mode counts as local only outside the host's phonon bands, so a defect with none may still vibrate faster than one whose mode lies in a gap between them. Another method's value is for the mode that is highest in r²SCAN, though it may not be that method's own highest. It's r²SCAN's value times their ratio, which may be from a smaller cell or fewer k-points. A small v is a vacancy. For modes of H, r²SCAN passed a check against 43 measured lines, mostly stretches, in Si, Ge, III–V and II–VI compounds and oxides. Taking the anharmonic fundamental where one is given, it was 3.3% off on average and 12% at worst, and its changes between defects in one host were 15% off, with the right sign in all 61 that were over 3%. Ten of those stretches have only a harmonic value, which was 5% too high on average. With the same anharmonic shifts, HSE06 was about 4% off (mostly too high), PBEsol 6% (mostly too low) and RPBE 3%."], "members": [{"member": "v_Cu–H_i(0)", "note": "In r²SCAN it lies 281% above the host's phonon bands. The light atom with the largest share is H (92%), which is nearest to O at 1.03 Å. It's sensitive to the cell's size.", "r²SCAN": 2469.0, "PBEsol": 2022.0, "RPBE": 1500.0}, {"member": "v_O–H_i(+1)", "note": "In r²SCAN it lies 104% above the host's phonon bands. The light atom with the largest share is H (99%), which is nearest to Cu at 1.62 Å and Cu at 1.62 Å. The H is substitutional.", "r²SCAN": 1318.0, "HSE06": 1298.0, "PBEsol": 1309.0, "RPBE": 1359.0}, {"member": "v_O–H_i(-1)", "note": "In r²SCAN it lies 88% above the host's phonon bands. The light atom with the largest share is H (98%), which is nearest to Cu at 1.71 Å and Cu at 1.71 Å.", "r²SCAN": 1217.0, "HSE06": 1289.0, "PBEsol": 1185.0, "RPBE": 1196.0}, {"member": "H_i–H_i(0)", "note": "In r²SCAN it lies 421% above the host's phonon bands. The light atom with the largest share is H (94%), which is nearest to O at 0.98 Å. Its form may be metastable in r²SCAN.", "r²SCAN": 3372.0, "HSE06": 3579.0, "PBEsol": 3180.0}, {"member": "N_O–H_i(0)", "note": "In r²SCAN it lies 360% above the host's phonon bands. The light atom with the largest share is H (94%), which is nearest to N at 1.05 Å and Cu at 1.98 Å. Its form may be metastable in r²SCAN.", "r²SCAN": 2983.0, "HSE06": 3109.0, "PBEsol": 2821.0, "RPBE": 3048.0}, {"member": "Na_Cu–H_i(+1)", "note": "In r²SCAN it lies 420% above the host's phonon bands. The light atom with the largest share is H (94%), which is nearest to O at 0.98 Å and Na at 2.22 Å. Its form may be metastable in r²SCAN.", "r²SCAN": 3368.0, "HSE06": 3551.0, "PBEsol": 3138.0}, {"member": "Na_Cu–H_i(0)", "note": "In r²SCAN it lies 81% above the host's phonon bands. The light atom with the largest share is H (98%), which is nearest to Cu at 1.73 Å and Cu at 1.79 Å.", "r²SCAN": 1170.0, "HSE06": 1098.0, "PBEsol": 1151.0, "RPBE": 1133.0}, {"member": "Cl_O–H_i(-2)", "note": "In r²SCAN it lies 149% above the host's phonon bands. The light atom with the largest share is H (99%), which is nearest to Cu at 1.55 Å and Cu at 1.61 Å. Its form may be metastable in r²SCAN.", "r²SCAN": 1615.0, "HSE06": 1652.0, "PBEsol": 1575.0, "RPBE": 1589.0}, {"member": "Cl_O–H_i(0)", "note": "In r²SCAN it lies 141% above the host's phonon bands. The light atom with the largest share is H (99%), which is nearest to Cu at 1.55 Å and Cu at 1.60 Å. Its form may be metastable in r²SCAN. It's sensitive to the cell's size.", "r²SCAN": 1559.0, "PBEsol": 1467.0}, {"member": "Zn_Cu–H_i(0)", "note": "In r²SCAN it lies 143% above the host's phonon bands. The light atom with the largest share is H (98%), which is nearest to Zn at 1.61 Å and Cu at 1.95 Å. Its form may be metastable in r²SCAN.", "r²SCAN": 1576.0, "HSE06": 1602.0, "PBEsol": 1438.0, "RPBE": 1550.0}], "agreement": {"margin": 10.0, "all methods": {"on_each_member's_sign": {"agree": 10, "disagree": 0}, "on_each_pair's_order": {"agree": 40, "disagree": 3, "too_close_to_tell": 2}}, "PBEsol against r²SCAN": {"on_each_member's_sign": {"agree": 10, "disagree": 0}, "on_each_pair's_order": {"agree": 43, "disagree": 1, "too_close_to_tell": 1}, "mean_difference": -136.0, "mean_absolute_difference_as_percent_of_the_mean_size": 6.6, "mean_absolute_difference_in_changes_between_members_as_percent_of_their_mean_size": 14.4}, "HSE06 against r²SCAN": {"on_each_member's_sign": {"agree": 8, "disagree": 0}, "on_each_pair's_order": {"agree": 26, "disagree": 0, "too_close_to_tell": 2}, "mean_difference": 69.9, "mean_absolute_difference_as_percent_of_the_mean_size": 4.5, "mean_absolute_difference_in_changes_between_members_as_percent_of_their_mean_size": 10.6}, "RPBE against r²SCAN": {"on_each_member's_sign": {"agree": 7, "disagree": 0}, "on_each_pair's_order": {"agree": 19, "disagree": 2}, "mean_difference": -139.0, "mean_absolute_difference_as_percent_of_the_mean_size": 9.6, "mean_absolute_difference_in_changes_between_members_as_percent_of_their_mean_size": 39.6}}}]}